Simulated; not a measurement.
{"property": "how strain changes a point defect's energies", "host": "zinc-blende GaP", "formula": "GaP", "defect": "Au on a site of Ga", "symbol": "Au_Ga", "method": "Plane-wave PAW DFT, in a supercell of 256 sites with one k-point away from Γ, Gaussian smearing of 0.01 eV and no symmetry, at 0 K and without vibrations, dispersion or spin–orbit coupling. Each charge starts from its own lowest site, structure and spin, which a search of many sites, rebonded shapes and random moves had found in r²SCAN and HSE06, without strain. Other low shapes or spins were tried again here, and any that came lower was taken. HSE06 relaxed the atoms to 0.005 eV/Å without strain, and to 0.01 at each strain of the series. DD-r²SCAN and r²SCAN each moved the atoms again, without strain. Each method has its own lattice and elastic constants, and its cutoff's middle is 390 eV in HSE06, 450 eV in DD-r²SCAN and 450 eV in r²SCAN. DD-r²SCAN is a dielectric-dependent global hybrid on r²SCAN, whose 10.7% of exact exchange is the inverse of r²SCAN's optical permittivity. G₀W₀ gives only the slope of the host's gap, on r²SCAN's orbitals and lattice and among 6×6×6 k-points. Each relaxed cell was searched for lower electronic states, with an open shell's net spin held. A strained one starts from the unstrained structure and magnetic order, so another form may come lower under strain. Dipoles come from the stress less the perfect supercell's, averaged over the defect's own symmetry. Charged formation energies have Kumagai and Oba's correction, with r²SCAN's static permittivity and its slope in the strain. Their dipoles take the band edge's own slope, in place of the program's estimated offset.", "known_error": "Against measurements, and as a share of their mean size, HSE06 missed the volumes of 12 dopants in Si, Ge, GaAs and diamond by 20% on average, the pressure shifts of 16 levels in Si, Ge, GaAs and InP by 19%, and the traceless dipoles of 6 defects in Si and diamond by 26%, with every clear sign right. Most of those levels' shifts are largely the band's own. No other host was checked, and so no oxide or nitride.", "definitions": "Strain and stress are positive in tension. The conventional cell's a lies along x and its b in the plane of x and y, and tensors are listed as xx, yy, zz, yz, xz and xy. The elastic dipole is minus the formation energy's slope in the strain, with the atoms' chemical potentials fixed. The relaxation volume is that energy's slope in the pressure, where 1 Å³ is 6.24 meV/GPa. It's the crystal's change of volume at a fixed number of sites. An atom's listed neighbours are only its nearest, and may leave out bonds that are over about a tenth longer. A charged defect's values depend on where its electrons go, and have the Fermi level tied to the valence band's top unless they name the conduction band. Where a strain splits either edge, dipoles and slopes take its mean, while the series takes the highest valence state and the lowest conduction one. Under biaxial strain the crystal is a film on the named plane with a free face, and under uniaxial stress a bar along the named direction with free sides, both by linear elasticity. Slopes are for the printed orientation under each equivalent plane or direction. The series takes at each sign the one that lowers the energy most, as if the defect could turn. Each charge is oriented and turned by itself, so the difference of two charges' printed slopes needn't be a level's.", "notes": ["At the charge 0: Another spin lay close in the search, so the spin is uncertain.", "By the search it can also take the charge +1, at which it wasn't strained."], "host_crystal": {"space_group": "F-43m", "a_b_c_Å": {"HSE06": [5.465, 5.465, 5.465], "DD-r²SCAN": [5.444, 5.444, 5.444], "r²SCAN": [5.452, 5.452, 5.452]}, "volume_per_atom_Å3": {"HSE06": 20.4, "DD-r²SCAN": 20.17, "r²SCAN": 20.26}, "bulk_modulus_GPa": {"HSE06": 88, "DD-r²SCAN": 91, "r²SCAN": 88}, "elastic_constants_in_HSE06_GPa": {"C11": 142, "C12": 61, "C44": 72}, "band_gap_eV": {"HSE06": 2.27, "DD-r²SCAN": 2.35, "r²SCAN": 1.85}, "gap_under_pressure_meV_per_GPa": {"HSE06": -20.1, "DD-r²SCAN": -17.8, "r²SCAN": -19.1, "G₀W₀": -13.3}, "dipole_to_add_per_unit_charge_for_the_conduction_band_in_HSE06_eV": [-1.8, -1.8, -1.8, 0.0, 0.0, 0.0]}, "states": [{"charge": 0, "net_spin_μB": 2, "structure_in_HSE06": {"point_group_within_0.04_Å": "mm2", "in_words": "One Au has 4 P at 2.38 to 2.46 Å, and lies on a site of Ga, which in the perfect crystal has 4 neighbours at a mean 2.37 Å. The largest moments, in μB, are 0.41 on Au, 0.29 on P, 0.29 on P and 0.13 on P.", "nearest_atoms_Å": ["Au 0.00 0.00 0.00", "P -1.45 -1.45 -1.21", "P 1.45 1.45 -1.21", "P 1.37 -1.38 1.51", "P -1.38 1.37 1.51"]}, "Bader_charges_and_volumes_in_HSE06": "Au -0.16 e and 24.5 Å³; the perfect host's Ga +0.97 e and 14.6 Å³; the perfect host's P -0.97 e and 26.2 Å³", "elastic_dipole_eV": {"HSE06": [2.5, 2.5, -0.6, 0.0, 0.0, 3.8], "DD-r²SCAN": [2.6, 2.6, -0.6, 0.0, 0.0, 3.9], "r²SCAN": [2.4, 2.4, -0.6, 0.0, 0.0, 3.8]}, "relaxation_volume_Å3": {"HSE06": 2.7, "DD-r²SCAN": 2.7, "r²SCAN": 2.6}, "slopes_of_the_formation_energy": {"meV_per_%_of_biaxial_strain": {"(0 0 1)": {"HSE06": -56, "DD-r²SCAN": -57, "r²SCAN": -54}, "(0 1 0), (1 0 0)": {"HSE06": 3, "DD-r²SCAN": 2, "r²SCAN": 2}}, "meV_per_%_of_strain_under_uniaxial_stress": {"[1 1 0]": {"HSE06": -66, "DD-r²SCAN": -68, "r²SCAN": -65}, "[1 -1 0]": {"HSE06": 12, "DD-r²SCAN": 12, "r²SCAN": 12}, "[1 0 -1], [0 1 1], [0 1 -1], [1 0 1]": {"HSE06": 1, "DD-r²SCAN": 1, "r²SCAN": 1}}}}, {"charge": -1, "net_spin_μB": 1, "structure_in_HSE06": {"point_group_within_0.04_Å": "-42m", "in_words": "One Au has 4 P at 2.41 Å, and lies on a site of Ga, which in the perfect crystal has 4 neighbours at a mean 2.37 Å. The largest moments, in μB, are 0.24 on Au, 0.10 on P, 0.10 on P and 0.10 on P.", "nearest_atoms_Å": ["Au 0.00 0.00 0.00", "P -1.32 -1.43 -1.43", "P -1.32 1.43 1.43", "P 1.33 1.42 -1.42", "P 1.33 -1.43 1.43"]}, "Bader_charges_and_volumes_in_HSE06": "Au -0.19 e and 24.5 Å³", "elastic_dipole_eV": {"HSE06": [-2.7, 3.3, 3.3, 0.0, 0.0, 0.0], "DD-r²SCAN": [-2.7, 3.4, 3.4, 0.0, 0.0, 0.0], "r²SCAN": [-2.5, 3.2, 3.2, 0.0, 0.0, 0.0]}, "relaxation_volume_Å3": {"HSE06": 2.4, "DD-r²SCAN": 2.5, "r²SCAN": 2.4}, "relaxation_volume_with_the_Fermi_level_at_the_conduction_band_Å3": {"HSE06": 5.6, "DD-r²SCAN": 5.3, "r²SCAN": 5.5}, "slopes_of_the_formation_energy": {"meV_per_%_of_biaxial_strain": {"(0 0 1), (0 1 0)": {"HSE06": 22, "DD-r²SCAN": 22, "r²SCAN": 21}, "(1 0 0)": {"HSE06": -89, "DD-r²SCAN": -91, "r²SCAN": -87}}, "meV_per_%_of_strain_under_uniaxial_stress": {"[1 1 0], [1 -1 0], [1 0 -1], [1 0 1]": {"HSE06": 11, "DD-r²SCAN": 11, "r²SCAN": 10}, "[0 1 1], [0 1 -1]": {"HSE06": -43, "DD-r²SCAN": -45, "r²SCAN": -43}}}}, {"charge": -2, "net_spin_μB": 0, "structure_in_HSE06": {"point_group_within_0.04_Å": "-43m", "in_words": "One Au has 4 P at 2.41 Å, and lies on a site of Ga, which in the perfect crystal has 4 neighbours at a mean 2.37 Å.", "nearest_atoms_Å": ["Au 0.00 0.00 0.00", "P 1.39 -1.39 1.39", "P 1.39 1.39 -1.39", "P -1.39 -1.39 -1.39", "P -1.39 1.39 1.39"]}, "Bader_charges_and_volumes_in_HSE06": "Au -0.25 e and 24.6 Å³", "elastic_dipole_eV": {"HSE06": [1.9, 1.9, 1.9, 0.0, 0.0, 0.0], "DD-r²SCAN": [2.0, 2.0, 2.0, 0.0, 0.0, 0.0], "r²SCAN": [1.8, 1.8, 1.8, 0.0, 0.0, 0.0]}, "relaxation_volume_Å3": {"HSE06": 3.4, "DD-r²SCAN": 3.4, "r²SCAN": 3.2}, "relaxation_volume_with_the_Fermi_level_at_the_conduction_band_Å3": {"HSE06": 9.8, "DD-r²SCAN": 9.1, "r²SCAN": 9.4}, "slopes_of_the_formation_energy": {"meV_per_%_of_biaxial_strain": {"(0 0 1), (0 1 0), (1 0 0)": {"HSE06": -21, "DD-r²SCAN": -22, "r²SCAN": -20}}, "meV_per_%_of_strain_under_uniaxial_stress": {"[1 1 0], [1 -1 0], [1 0 -1], [0 1 1], [0 1 -1], [1 0 1]": {"HSE06": -10, "DD-r²SCAN": -11, "r²SCAN": -10}}}}], "levels": [{"transition": "(0/-1)", "above_the_valence_band_eV": {"HSE06": 0.56, "DD-r²SCAN": 0.62, "r²SCAN": 0.41}, "growth_of_its_distance_from_the_valence_band_meV_per_GPa": {"HSE06": -2, "DD-r²SCAN": -1, "r²SCAN": -1}, "growth_of_its_distance_from_the_conduction_band_meV_per_GPa": {"HSE06": -18, "DD-r²SCAN": -16, "r²SCAN": -18}}, {"transition": "(-1/-2)", "above_the_valence_band_eV": {"HSE06": 1.0, "DD-r²SCAN": 1.06, "r²SCAN": 0.83}, "growth_of_its_distance_from_the_valence_band_meV_per_GPa": {"HSE06": 7, "DD-r²SCAN": 6, "r²SCAN": 5}, "growth_of_its_distance_from_the_conduction_band_meV_per_GPa": {"HSE06": -27, "DD-r²SCAN": -24, "r²SCAN": -24}}], "agreement_of_the_methods": "Each of the defect's volumes and slopes has 3 methods. Of the 17 that aren't close to zero, they agree on every sign, and their range is a median 6% of the largest size. They agree on the order of the charges' volumes.", "series_in_HSE06": {"hydrostatic_pressure": {"volume_change_%": [-1.5, 0.0, 1.5], "pressure_GPa": [1.36, 0.0, -1.27], "band_gap_eV": [2.246, 2.271, 2.295], "charge_0": {"change_in_formation_energy_meV": [22, 0, -22], "mean_distance_from_Au_to_its_4_nearest_P_Å": [2.411, 2.422, 2.433]}, "charge_-1": {"change_in_formation_energy_meV": [20, 0, -20], "mean_distance_from_Au_to_its_4_nearest_P_Å": [2.401, 2.411, 2.422]}, "charge_-2": {"change_in_formation_energy_meV": [29, 0, -30], "mean_distance_from_Au_to_its_4_nearest_P_Å": [2.395, 2.406, 2.417]}, "(0/-1)_above_the_valence_band_eV": [0.554, 0.556, 0.558], "(-1/-2)_above_the_valence_band_eV": [1.014, 1.005, 0.995]}, "biaxial_strain_on_(0 0 1)_unless_another_is_named": {"strain_%": [-2.0, -1.0, 0.0, 1.0, 2.0], "stress_GPa": [-3.21, -1.55, 0.0, 1.46, 2.82], "volume_change_per_unit_strain": 1.14, "band_gap_eV": [2.046, 2.16, 2.271, 2.114, 1.959], "rise_of_the_valence_top_beyond_its_mean_slope_meV": [81, 38, 0, 71, 139], "what_spin–orbit_coupling_would_add_to_that_rise_meV": [0, 0, 0, -18, -24], "charge_0": {"plane": ["(0 1 0)", "(0 1 0)", null, "(0 0 1)", "(0 0 1)"], "change_in_formation_energy_meV": [-109, -39, 0, -57, -116], "mean_distance_from_Au_to_its_4_nearest_P_Å": [2.4, 2.409, 2.422, 2.431, 2.44]}, "charge_-1": {"plane": ["(0 0 1)", "(0 0 1)", null, "(1 0 0)", "(1 0 0)"], "change_in_formation_energy_meV": [-138, -64, 0, -160, -314], "mean_distance_from_Au_to_its_4_nearest_P_Å": [2.395, 2.403, 2.411, 2.419, 2.427]}, "charge_-2": {"change_in_formation_energy_meV": [-128, -57, 0, -166, -329], "mean_distance_from_Au_to_its_4_nearest_P_Å": [2.391, 2.398, 2.406, 2.414, 2.423]}, "(0/-1)_above_the_valence_band_eV": [0.527, 0.531, 0.556, 0.453, 0.357], "(-1/-2)_above_the_valence_band_eV": [1.015, 1.011, 1.005, 0.999, 0.991]}, "uniaxial_stress_along_[1 1 0]_unless_another_is_named": {"strain_%": [-1.0, 0.0, 1.0], "stress_GPa": [-1.5, 0.0, 1.44], "volume_change_per_unit_strain": 0.56, "band_gap_eV": [2.175, 2.271, 2.183], "rise_of_the_valence_top_beyond_its_mean_slope_meV": [60, 0, 34], "what_spin–orbit_coupling_would_add_to_that_rise_meV": [-17, 0, -6], "charge_0": {"direction": ["[1 -1 0]", null, "[1 1 0]"], "change_in_formation_energy_meV": [-14, 0, -65], "mean_distance_from_Au_to_its_4_nearest_P_Å": [2.418, 2.422, 2.427]}, "charge_-1": {"direction": ["[1 1 0]", null, "[0 1 1]"], "change_in_formation_energy_meV": [-99, 0, -78], "mean_distance_from_Au_to_its_4_nearest_P_Å": [2.408, 2.411, 2.415]}, "charge_-2": {"change_in_formation_energy_meV": [-111, 0, -80], "mean_distance_from_Au_to_its_4_nearest_P_Å": [2.402, 2.406, 2.41]}, "(0/-1)_above_the_valence_band_eV": [0.471, 0.556, 0.543], "(-1/-2)_above_the_valence_band_eV": [0.993, 1.005, 1.003]}}, "run_times": ["r²SCAN relaxation and search for lower states of the perfect supercell, in the DFT code (256 atoms): 176 s on 32 vCPUs (AMD EPYC).", "r²SCAN relaxation, in the DFT code, 2 runs (256 atoms): 545 to 1,033 s each on 16 vCPUs (AMD EPYC 9755, Intel Xeon 6975P-C).", "HSE06 relaxation and search for lower states of the perfect supercell, in the DFT code (256 atoms): 56 s on one H200.", "HSE06 relaxation, in the DFT code, 2 runs (256 atoms): 42 to 79 s each on one H100.", "HSE06 relaxation and search for lower states, in the DFT code, 3 runs (256 atoms): 64 to 183 s each on one H100.", "HSE06 relaxations and searches for lower states under strain of the perfect supercell, in the DFT code, 6 runs (256 atoms): 94 to 179 s each on one H200.", "HSE06 relaxations and searches for lower states under strain of the perfect supercell, in the DFT code (256 atoms): 179 s on one H100.", "HSE06 relaxations and searches for lower states under strain, in the DFT code, 3 runs (256 atoms): 452 to 485 s each on one H100.", "DD-r²SCAN relaxation and search for lower states of the perfect supercell, in the DFT code (256 atoms): 72 s on one H100.", "DD-r²SCAN relaxation and search for lower states, in the DFT code, 3 runs (256 atoms): 82 to 130 s each on one H100.", "r²SCAN relaxation and search for lower states, in the DFT code, 3 runs (256 atoms): 321 to 624 s each on 32 vCPUs (AMD EPYC 9755)."]}